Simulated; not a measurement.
{"material": "I4₁/amd HfSiO₄(100) on I-42d AgGaSe₂(101)", "family": "junctions of semiconductors and insulators", "design": {"substrate": "AgGaSe2", "film": "HfSiO4", "fit": 1}, "method": "One abrupt interface between two stoichiometric slabs in vacuum, at 0 K, with the film strained to the substrate. Indices are on the axes of each space group's standard setting. Each crystal was relaxed beforehand in r²SCAN+rVV10 in VASP. The learned potential PET-MAD ranked its faces and endings, and with D3 chose the arrangement, and but for magnetic metals and some other magnets set the film's thinning and inner displacements and each slab's far face, which DFT holds as they are. r²SCAN+rVV10 in our DFT code (PAW, 480 eV, dipole correction) relaxed up to 6 Å on each side of the interface, and the same atoms of each slab alone, for up to three pairs of endings. The values are those of the pair with the highest work of separation less the cost of its two cuts, which is the potential's less what the bare slabs gain in DFT. Band edges are those of the unstrained bulk crystals in HSE06, plus any spin–orbit shift from r²SCAN in VASP, lined up by the atoms' potentials in each slab's middle, and followed to the interface along any field there.", "check_against_measurements": {"summary": "The valence offsets were compared with published measurements on 103 pairs, whatever face was measured, and the conduction offsets on 40, many of them derived from measured gaps. They were 0.91 and 0.93 eV off (root mean square). Half of the valence offsets were within 0.38 eV, but 19 missed by over 1 eV, and the worst by 3.9 eV. Sorted afterwards, those with a face that is said to be made neutral by a partly filled plane, or with a warning of a field, did no better than predicting no change, and those with a gap of over 6 eV were about 1.2 eV off. The work and the dipole are unchecked. About a fifth of the library was added after this comparison: most of its magnets, ordered alloys and semimetals, every crystal of over 24 atoms, and those with Pr, Nd or a noble gas.", "properties": {"valence offset": {"bar": "missed, with a mean error in a change of 0.92 eV, against a bar of 0.35 and 1.76 for predicting no change", "least_change_taken_as_resolved": "0.95 eV"}, "conduction offset": {"bar": "missed, with a mean error in a change of 0.70 eV, against a bar of 0.35 and 1.42 for predicting no change", "least_change_taken_as_resolved": "0.95 eV"}}}, "known_limit": "Our DFT code often warns that a k-mesh, which is shifted off Γ, lacks the crystal's symmetry. For 107 bulk crystals with that warning, the HSE06 gaps were within 0.1 eV of VASP's. Its effect on the slabs is untested.", "warnings": ["Nothing tests how far the two crystals would react in time, or whether this interface could be grown. Other faces, endings or oxygen contents can give very different values."], "substrate": {"formula": "AgGaSe2", "space_group": "I-42d", "lattice_lengths_A": [5.982, 5.982, 10.955], "face": "(101)", "cells_in_the_ending": 1, "outer_planes_before_relaxing": "Se, Ga at 0.5 Å, Se at 1.2 Å, Ga at 1.8 Å", "on_the_relaxed_bare_face": "each element's outermost atom lies at a depth of 0.0 Å for Se, 1.1 Å for Ga and 3.0 Å for Ag", "hse06_gap_eV": 1.39, "r2scan_rvv10_gap_without_spin_orbit_coupling_eV": 0.83, "spin_orbit_coupling_included": true, "bare_ionisation_energy_eV": 5.99, "bare_electron_affinity_eV": 4.6}, "film": {"formula": "HfSiO4", "space_group": "I4_1/amd", "lattice_lengths_A": [6.557, 6.557, 5.963], "face": "(100)", "cells_in_the_ending": 1, "outer_planes_before_relaxing": "O₂, Hf₂Si₂O₄ at 1.2 Å, O₂ at 2.4 Å", "on_the_relaxed_bare_face": "each element's outermost atom lies at a depth of 0.0 Å for O, 1.1 Å for Si and 1.3 Å for Hf", "note": "The lattice lengths are the unstrained crystal's, and the bare levels the strained film's.", "hse06_gap_eV": 7.29, "r2scan_rvv10_gap_without_spin_orbit_coupling_eV": 6.06, "spin_orbit_coupling_included": true, "bare_ionisation_energy_eV": 9.29, "bare_electron_affinity_eV": 2.0}, "fit": "2 cells of HfSiO₄(100) on 2 of AgGaSe₂(101), with [001] along [010], in 74.7 Å² and 224 atoms; the film is strained by +0.3% and −4.8% in the plane and +0.9% along its normal", "values": {"valence_offset_eV": -3.43, "conduction_offset_eV": 2.47, "work_of_separation_J_per_m2": 0.41, "shortest_distance_across_A": 1.93, "interface_dipole_eV": -0.13, "alignment": "straddling (type I), with the lower conduction edge in AgGaSe₂ and the higher valence edge in AgGaSe₂"}, "standard_errors": {}, "definitions": {"valence_offset_eV": "The film's valence edge less the substrate's.", "conduction_offset_eV": "The film's conduction edge less the substrate's.", "work_of_separation_J_per_m2": "The energy to part the interface into two relaxed slabs, with the film still strained.", "shortest_distance_across_A": "The shortest distance between an atom of the substrate and one of the film.", "interface_dipole_eV": "How far joining raises the film's levels against the substrate's, from where a common vacuum level puts them."}, "search": ["the learned potential PET-MAD, with D3's dispersion, relaxed 32 placings of 2 pairs of endings, and has a work of separation of 0.39 J/m² for this one", "AgGaSe₂ ends, before relaxing and in one cell of its face, in Se, Ga at 0.5 Å, Se at 1.2 Å, Ga at 1.8 Å", "HfSiO₄ ends, before relaxing and in one cell of its face, in O₂, Hf₂Si₂O₄ at 1.2 Å, O₂ at 2.4 Å"], "other_endings": ["in the same DFT with AgGaSe₂ ending in Ag, Se at 0.7 Å, Ag at 1.3 Å, Se at 2.1 Å, which ranks 0.07 J/m² behind: valence offset −3.61 eV, conduction offset +2.29 eV, dipole −0.11 eV and work of separation 0.34 J/m², with a bare ionisation energy of 5.78 eV for AgGaSe₂ and O–Ag nearest across (its joined cell's furthest atom, of Ag, moved 1.22 Å; less sure, for a rearranged joined cell)"], "bonding": "shortest distance across 1.93 Å (O–Ga, the film's atom first); contacts within 1.17 times their covalent radii and 0.7 Å of both atoms' shortest: O–Ga 1.3 per nm² at 1.93 Å, Hf–Se 2.7 per nm² at 3.00–3.19 Å", "structure": {"cell_A": [[5.982, 0.0, 0.0], [0.0, 12.482, 0.0], [0.0, 0.0, 60.48]], "symbols": "Ag Se Ag Se Ga Se Ga Se Ag Se Ag Se Ga Se Ga Se Ag Se Ag Se Ga Se Ga Se Ag Se Ag Se Ga Se Ga Se Ag Se Ag Se Ga Se Ga Se Ag Se Ag Se Ga Se Ga Se Ag Se Ag Se Ga Se Ga Se Ag Se Ag Se Ga Se Ga Se Ag Se Ag Se Ga Se Ga Se Ag Se Ag Se Ga Se Ga Se O O Hf Hf Si Si O O O O O O O O Hf Hf Si Si O O O O O O O O Hf Hf Si Si O O O O O O O O Hf Hf Si Si O O O O O O O O Hf Hf Si Si O O O O O O O O Hf Hf Si Si O O O O O O O O Hf Hf Si Si O O O O O O O O Hf Hf Si Si O O O O O O O O Hf Hf Si Si O O O O O O O O Hf Hf Si Si O O O O O O O O Hf Hf Si Si O O O O O O O O Hf Hf Si Si O O O O O O", "substrate_atoms": 80, "positions_from_the_learned_potential_A": [[2.8, 4.95, 8.03], [3.88, 0.16, 7.48], [5.67, 1.47, 8.81], [4.62, 3.88, 9.31], [0.08, 5.86, 9.64], [1.71, 1.49, 10.41], [3.0, 3.44, 11.06], [1.49, 5.26, 11.54], [5.98, 1.02, 12.36], [4.3, 2.93, 13.02], [5.98, 4.85, 13.67], [1.5, 0.62, 14.49], [2.99, 2.45, 14.99], [1.68, 4.37, 15.64], [5.98, 0.05, 16.3], [4.49, 1.88, 16.79], [5.98, 3.88, 17.61], [4.3, 5.8, 18.27], [2.99, 1.48, 18.92], [1.5, 3.49, 19.74], [2.99, 5.32, 20.24], [4.67, 0.99, 20.89], [5.98, 2.91, 21.55], [4.49, 4.74, 22.04], [2.99, 0.51, 22.86], [1.31, 2.43, 23.52], [2.99, 4.34, 24.17], [4.49, 0.11, 24.99], [5.98, 1.94, 25.49], [4.67, 3.86, 26.14], [5.98, 5.78, 26.8], [1.5, 1.37, 27.29], [2.99, 3.36, 28.12], [1.24, 5.19, 28.8], [0.19, 1.0, 29.63], [4.39, 2.91, 30.29], [5.87, 4.74, 30.78], [1.74, 0.4, 31.64], [3.0, 2.41, 32.18], [1.08, 3.85, 32.69], [5.79, 11.19, 8.03], [0.89, 6.4, 7.48], [2.68, 7.71, 8.81], [1.63, 10.12, 9.31], [3.07, 12.1, 9.64], [4.7, 7.73, 10.41], [0.01, 9.68, 11.06], [4.48, 11.5, 11.54], [2.99, 7.26, 12.36], [1.31, 9.18, 13.02], [2.99, 11.09, 13.67], [4.49, 6.86, 14.49], [5.98, 8.69, 14.99], [4.67, 10.61, 15.64], [2.99, 6.29, 16.3], [1.5, 8.12, 16.79], [2.99, 10.12, 17.61], [1.31, 12.04, 18.27], [5.98, 7.72, 18.92], [4.49, 9.73, 19.74], [5.98, 11.56, 20.24], [1.68, 7.23, 20.89], [2.99, 9.15, 21.55], [1.5, 10.98, 22.04], [5.98, 6.75, 22.86], [4.3, 8.67, 23.52], [5.98, 10.59, 24.17], [1.5, 6.35, 24.99], [2.99, 8.18, 25.49], [1.68, 10.1, 26.14], [2.99, 12.02, 26.8], [4.49, 7.61, 27.29], [0.02, 9.62, 28.21], [4.37, 11.66, 28.68], [3.19, 6.77, 29.44], [1.93, 9.08, 30.0], [3.1, 11.16, 30.71], [4.74, 6.72, 31.54], [5.81, 8.75, 30.99], [5.07, 10.7, 31.94], [0.2, 2.31, 53.0], [1.22, 5.44, 53.0], [2.91, 5.43, 51.74], [4.49, 2.31, 51.74], [1.38, 2.31, 51.94], [0.04, 5.43, 51.94], [2.56, 3.45, 51.95], [4.84, 4.3, 51.95], [2.56, 1.18, 51.95], [4.84, 0.33, 51.94], [0.98, 5.43, 50.57], [0.45, 2.31, 50.57], [3.35, 11.67, 49.72], [4.05, 2.31, 49.72], [0.02, 2.31, 48.51], [1.4, 11.67, 48.51], [4.4, 11.67, 48.49], [3.01, 2.31, 48.49], [5.5, 0.36, 48.49], [1.9, 1.15, 48.49], [5.5, 4.27, 48.49], [1.9, 3.48, 48.49], [4.04, 2.31, 47.27], [3.36, 11.68, 47.27], [0.37, 2.31, 46.41], [1.05, 11.67, 46.41], [2.98, 11.67, 45.19], [4.42, 2.31, 45.19], [1.41, 2.31, 45.19], [0.01, 11.67, 45.19], [2.53, 3.47, 45.19], [4.87, 4.28, 45.19], [2.53, 1.16, 45.19], [4.87, 0.35, 45.19], [1.05, 5.43, 43.96], [0.37, 2.31, 43.96], [3.36, 11.67, 43.11], [4.04, 2.31, 43.11], [5.98, 2.31, 41.88], [1.43, 11.67, 41.88], [4.4, 11.68, 41.88], [3.0, 2.31, 41.88], [5.52, 0.35, 41.88], [1.88, 1.16, 41.88], [5.52, 4.28, 41.88], [1.88, 3.47, 41.88], [4.04, 2.31, 40.65], [3.36, 11.68, 40.65], [0.37, 2.31, 39.8], [1.05, 11.67, 39.8], [3.01, 11.67, 38.57], [4.41, 2.31, 38.59], [1.42, 2.31, 38.58], [0.01, 11.67, 38.58], [2.52, 3.48, 38.52], [4.91, 4.26, 38.52], [2.53, 1.15, 38.58], [4.89, 0.35, 38.6], [1.06, 5.49, 37.33], [0.36, 2.23, 37.36], [3.42, 11.74, 36.5], [4.07, 2.19, 36.42], [0.0, 2.32, 35.36], [1.5, 5.42, 35.26], [4.39, 5.44, 35.2], [2.99, 2.31, 35.23], [5.52, 0.37, 34.97], [1.82, 1.19, 35.12], [5.49, 4.24, 35.31], [1.89, 3.45, 35.54], [3.89, 2.38, 33.89], [3.26, 5.36, 34.09], [0.2, 8.55, 53.0], [1.22, 11.68, 53.0], [2.91, 11.67, 51.74], [4.49, 8.55, 51.74], [1.38, 8.55, 51.94], [0.04, 11.67, 51.94], [2.56, 9.69, 51.95], [4.84, 10.54, 51.95], [2.56, 7.42, 51.95], [4.84, 6.57, 51.94], [0.98, 11.67, 50.57], [0.45, 8.56, 50.57], [3.35, 5.43, 49.72], [4.05, 8.56, 49.72], [0.02, 8.55, 48.51], [1.4, 5.43, 48.51], [4.4, 5.43, 48.49], [3.01, 8.55, 48.49], [5.5, 6.6, 48.49], [1.9, 7.39, 48.49], [5.5, 10.51, 48.49], [1.9, 9.72, 48.49], [4.04, 8.55, 47.27], [3.36, 5.43, 47.27], [0.37, 8.55, 46.41], [1.05, 5.43, 46.41], [2.98, 5.43, 45.19], [4.42, 8.55, 45.19], [1.41, 8.55, 45.19], [0.01, 5.43, 45.19], [2.53, 9.71, 45.19], [4.87, 10.52, 45.19], [2.53, 7.4, 45.19], [4.87, 6.59, 45.19], [1.05, 11.67, 43.96], [0.37, 8.55, 43.96], [3.36, 5.43, 43.11], [4.04, 8.55, 43.11], [5.98, 8.55, 41.88], [1.43, 5.43, 41.88], [4.4, 5.43, 41.88], [3.0, 8.55, 41.88], [5.52, 6.59, 41.88], [1.88, 7.4, 41.88], [5.52, 10.52, 41.88], [1.88, 9.71, 41.88], [4.04, 8.55, 40.65], [3.36, 5.43, 40.65], [0.37, 8.55, 39.8], [1.05, 5.43, 39.8], [3.0, 5.44, 38.57], [4.4, 8.54, 38.59], [1.41, 8.55, 38.59], [0.02, 5.44, 38.56], [2.5, 9.73, 38.55], [4.9, 10.5, 38.55], [2.52, 7.4, 38.62], [4.89, 6.59, 38.6], [1.05, 11.72, 37.34], [0.36, 8.52, 37.36], [3.42, 5.54, 36.52], [3.96, 8.52, 36.52], [5.9, 8.54, 35.36], [1.47, 11.67, 35.32], [4.37, 11.69, 35.15], [3.02, 8.55, 35.16], [5.58, 6.55, 35.07], [1.85, 7.41, 35.08], [5.54, 10.56, 35.26], [1.84, 9.68, 35.17], [4.21, 8.56, 34.1], [3.18, 11.65, 34.1]], "relaxed_positions_A": [[2.8, 4.95, 8.03], [3.88, 0.16, 7.48], [5.67, 1.47, 8.81], [4.62, 3.88, 9.31], [0.08, 5.86, 9.64], [1.71, 1.49, 10.41], [3.0, 3.44, 11.06], [1.49, 5.26, 11.54], [5.98, 1.02, 12.36], [4.3, 2.93, 13.02], [5.98, 4.85, 13.67], [1.5, 0.62, 14.49], [2.99, 2.45, 14.99], [1.68, 4.37, 15.64], [5.98, 0.05, 16.3], [4.49, 1.88, 16.79], [5.98, 3.88, 17.61], [4.3, 5.8, 18.27], [2.99, 1.48, 18.92], [1.5, 3.49, 19.74], [2.99, 5.32, 20.24], [4.67, 0.99, 20.89], [5.98, 2.91, 21.55], [4.49, 4.74, 22.04], [2.99, 0.51, 22.86], [1.31, 2.43, 23.52], [2.99, 4.34, 24.17], [4.49, 0.11, 24.99], [5.98, 1.94, 25.49], [4.67, 3.86, 26.14], [5.98, 5.78, 26.8], [1.5, 1.37, 27.29], [3.01, 3.34, 28.1], [1.25, 5.19, 28.81], [0.18, 0.99, 29.6], [4.39, 2.93, 30.29], [5.88, 4.76, 30.76], [1.74, 0.43, 31.62], [3.01, 2.42, 32.17], [1.04, 3.81, 32.7], [5.79, 11.19, 8.03], [0.89, 6.4, 7.48], [2.68, 7.71, 8.81], [1.63, 10.12, 9.31], [3.07, 12.1, 9.64], [4.7, 7.73, 10.41], [0.01, 9.68, 11.06], [4.48, 11.5, 11.54], [2.99, 7.26, 12.36], [1.31, 9.18, 13.02], [2.99, 11.09, 13.67], [4.49, 6.86, 14.49], [5.98, 8.69, 14.99], [4.67, 10.61, 15.64], [2.99, 6.29, 16.3], [1.5, 8.12, 16.79], [2.99, 10.12, 17.61], [1.31, 12.04, 18.27], [5.98, 7.72, 18.92], [4.49, 9.73, 19.74], [5.98, 11.56, 20.24], [1.68, 7.23, 20.89], [2.99, 9.15, 21.55], [1.5, 10.98, 22.04], [5.98, 6.75, 22.86], [4.3, 8.67, 23.52], [5.98, 10.59, 24.17], [1.5, 6.35, 24.99], [2.99, 8.18, 25.49], [1.68, 10.1, 26.14], [2.99, 12.02, 26.8], [4.49, 7.61, 27.29], [0.09, 9.58, 28.25], [4.39, 11.63, 28.68], [3.23, 6.75, 29.46], [1.98, 9.08, 30.06], [3.13, 11.18, 30.72], [4.78, 6.73, 31.57], [5.83, 8.77, 30.97], [5.1, 10.72, 31.96], [0.17, 2.31, 52.97], [1.19, 5.43, 52.97], [2.88, 5.43, 51.71], [4.46, 2.31, 51.71], [1.35, 2.31, 51.91], [0.01, 5.43, 51.91], [2.53, 3.44, 51.92], [4.81, 4.29, 51.92], [2.54, 1.17, 51.92], [4.81, 0.32, 51.92], [0.95, 5.43, 50.55], [0.42, 2.31, 50.54], [3.32, 11.67, 49.69], [4.03, 2.31, 49.69], [-0.01, 2.31, 48.48], [1.38, 11.67, 48.48], [4.37, 11.67, 48.46], [2.98, 2.31, 48.46], [5.47, 0.35, 48.46], [1.87, 1.14, 48.46], [5.47, 4.26, 48.46], [1.87, 3.47, 48.46], [4.01, 2.31, 47.24], [3.34, 11.67, 47.24], [0.35, 2.31, 46.39], [1.02, 11.67, 46.39], [2.96, 11.67, 45.16], [4.39, 2.31, 45.16], [1.39, 2.31, 45.16], [-0.02, 11.67, 45.16], [2.5, 3.46, 45.16], [4.84, 4.27, 45.16], [2.5, 1.15, 45.16], [4.84, 0.34, 45.16], [1.02, 5.43, 43.93], [0.35, 2.31, 43.93], [3.34, 11.67, 43.08], [4.01, 2.31, 43.08], [5.95, 2.31, 41.85], [1.4, 11.67, 41.85], [4.38, 11.67, 41.85], [2.97, 2.31, 41.85], [5.5, 0.34, 41.85], [1.85, 1.15, 41.85], [5.49, 4.27, 41.85], [1.85, 3.46, 41.85], [4.01, 2.31, 40.62], [3.34, 11.67, 40.62], [0.35, 2.31, 39.77], [1.02, 11.67, 39.77], [2.98, 11.67, 38.54], [4.38, 2.3, 38.54], [1.38, 2.3, 38.55], [-0.01, 11.67, 38.55], [2.49, 3.47, 38.5], [4.88, 4.25, 38.5], [2.5, 1.15, 38.56], [4.86, 0.35, 38.59], [1.04, 5.49, 37.3], [0.32, 2.22, 37.33], [3.4, 11.74, 36.48], [4.04, 2.17, 36.41], [-0.04, 2.32, 35.3], [1.47, 5.41, 35.21], [4.36, 5.43, 35.18], [2.96, 2.31, 35.22], [5.49, 0.36, 34.94], [1.79, 1.18, 35.1], [5.46, 4.24, 35.32], [1.87, 3.45, 35.56], [3.89, 2.39, 33.9], [3.23, 5.34, 34.07], [0.17, 8.55, 52.97], [1.19, 11.67, 52.97], [2.88, 11.67, 51.71], [4.46, 8.55, 51.71], [1.35, 8.55, 51.91], [0.01, 11.67, 51.91], [2.53, 9.68, 51.92], [4.81, 10.53, 51.92], [2.54, 7.41, 51.92], [4.81, 6.56, 51.92], [0.95, 11.67, 50.55], [0.42, 8.55, 50.54], [3.32, 5.43, 49.69], [4.03, 8.55, 49.69], [-0.01, 8.55, 48.48], [1.38, 5.43, 48.48], [4.37, 5.43, 48.46], [2.98, 8.55, 48.46], [5.47, 6.6, 48.46], [1.87, 7.38, 48.46], [5.47, 10.5, 48.46], [1.87, 9.71, 48.46], [4.01, 8.55, 47.24], [3.34, 5.43, 47.24], [0.35, 8.55, 46.39], [1.02, 5.43, 46.39], [2.96, 5.43, 45.16], [4.39, 8.55, 45.16], [1.39, 8.55, 45.16], [-0.02, 5.43, 45.16], [2.5, 9.7, 45.16], [4.84, 10.51, 45.16], [2.5, 7.39, 45.16], [4.84, 6.58, 45.16], [1.02, 11.67, 43.93], [0.35, 8.55, 43.93], [3.34, 5.43, 43.08], [4.01, 8.55, 43.08], [5.95, 8.55, 41.85], [1.4, 5.43, 41.85], [4.38, 5.43, 41.85], [2.97, 8.55, 41.85], [5.5, 6.58, 41.85], [1.85, 7.39, 41.85], [5.49, 10.51, 41.85], [1.85, 9.7, 41.85], [4.01, 8.55, 40.62], [3.34, 5.43, 40.62], [0.35, 8.55, 39.77], [1.02, 5.43, 39.77], [2.97, 5.44, 38.53], [4.37, 8.54, 38.55], [1.38, 8.54, 38.55], [-0.0, 5.43, 38.53], [2.47, 9.72, 38.52], [4.87, 10.49, 38.52], [2.49, 7.39, 38.59], [4.86, 6.59, 38.59], [1.03, 11.71, 37.31], [0.33, 8.51, 37.32], [3.4, 5.55, 36.5], [3.92, 8.51, 36.49], [5.87, 8.54, 35.31], [1.43, 11.67, 35.28], [4.34, 11.68, 35.13], [2.99, 8.54, 35.13], [5.56, 6.53, 35.04], [1.82, 7.4, 35.04], [5.51, 10.55, 35.28], [1.8, 9.68, 35.15], [4.18, 8.56, 34.08], [3.14, 11.64, 34.08]], "largest_force_eV_per_A": 0.056}, "notes_on_the_results": {"warnings": ["In the slab of HfSiO₄, the elements' potentials have shifted from the bulk's by amounts that differ by 0.42 eV, and their mean places its edges."]}, "run_times": ["structure search with the learned potential PET-MAD and D3 (224 atoms): 984 s on 16 vCPUs (AMD EPYC).", "r²SCAN+rVV10 potentials and edges of a bulk crystal in our DFT code, 2 runs (8 to 12 atoms): 7 s each on 16 vCPUs (AMD EPYC, Intel Xeon).", "HSE06 band edges of a bulk crystal in our DFT code, 2 runs (8 to 12 atoms): 15 to 29 s each on 16 vCPUs (AMD EPYC, Intel Xeon).", "r²SCAN+rVV10 relaxation of a slab in our DFT code, 5 runs (80 to 224 atoms): 69 to 2,540 s each on 16 vCPUs (AMD EPYC).", "r²SCAN+rVV10 single point of a slab in our DFT code, 5 runs (80 to 224 atoms): 54 to 617 s each on 16 vCPUs (AMD EPYC, Intel Xeon)."]}